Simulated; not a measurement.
{"material": "P-1 In₄Sn₃O₁₂(001) on P4₂/nmc ZrO₂(100)", "family": "junctions of semiconductors and insulators", "design": {"substrate": "ZrO2 P4_2/nmc", "film": "In4Sn3O12", "fit": 1}, "method": "One abrupt interface between two stoichiometric slabs in vacuum, at 0 K, with the film strained to the substrate. Indices are on the axes of each space group's standard setting. Each crystal was relaxed beforehand in r²SCAN+rVV10 in VASP. The learned potential PET-MAD ranked its faces and endings, and with D3 chose the arrangement, and but for magnetic metals and some other magnets set the film's thinning and inner displacements and each slab's far face, which DFT holds as they are. r²SCAN+rVV10 in our DFT code (PAW, 480 eV, dipole correction) relaxed up to 6 Å on each side of the interface, and the same atoms of each slab alone, for up to three pairs of endings. The values are those of the pair with the highest work of separation less the cost of its two cuts, which is the potential's less what the bare slabs gain in DFT. Band edges are those of the unstrained bulk crystals in HSE06, plus any spin–orbit shift from r²SCAN in VASP, lined up by the atoms' potentials in each slab's middle, and followed to the interface along any field there.", "check_against_measurements": {"summary": "The valence offsets were compared with published measurements on 103 pairs, whatever face was measured, and the conduction offsets on 40, many of them derived from measured gaps. They were 0.91 and 0.93 eV off (root mean square). Half of the valence offsets were within 0.38 eV, but 19 missed by over 1 eV, and the worst by 3.9 eV. Sorted afterwards, those with a face that is said to be made neutral by a partly filled plane, or with a warning of a field, did no better than predicting no change, and those with a gap of over 6 eV were about 1.2 eV off. The work and the dipole are unchecked. About a fifth of the library was added after this comparison: most of its magnets, ordered alloys and semimetals, every crystal of over 24 atoms, and those with Pr, Nd or a noble gas.", "properties": {"valence offset": {"bar": "missed, with a mean error in a change of 0.92 eV, against a bar of 0.35 and 1.76 for predicting no change", "least_change_taken_as_resolved": "0.95 eV"}, "conduction offset": {"bar": "missed, with a mean error in a change of 0.70 eV, against a bar of 0.35 and 1.42 for predicting no change", "least_change_taken_as_resolved": "0.95 eV"}}}, "warnings": ["Only those faces of In₄Sn₃O₁₂ that have small cells were tried, so it may have one of lower energy.", "In₄Sn₃O₁₂ is an ordered cell, which stands for a crystal whose mixed atoms are usually disordered.", "Nothing tests how far the two crystals would react in time, or whether this interface could be grown. Other faces, endings or oxygen contents can give very different values."], "caution": "Some of these results are doubtful; see the notes after them.", "substrate": {"formula": "ZrO2", "space_group": "P4_2/nmc", "lattice_lengths_A": [3.596, 3.596, 5.201], "face": "(100)", "cells_in_the_ending": 1, "outer_planes_before_relaxing": "ZrO₂, ZrO₂ at 1.8 Å", "on_the_relaxed_bare_face": "each element's outermost atom lies at a depth of 0.0 Å for O and 0.3 Å for Zr", "hse06_gap_eV": 5.69, "r2scan_rvv10_gap_without_spin_orbit_coupling_eV": 4.58, "spin_orbit_coupling_included": true, "bare_ionisation_energy_eV": 7.11, "bare_electron_affinity_eV": 1.42}, "film": {"formula": "In4Sn3O12", "space_group": "P-1", "lattice_lengths_A": [6.178, 6.266, 12.492], "face": "(001)", "cells_in_the_ending": 1, "outer_planes_before_relaxing": "InO₂, SnO at 0.7 Å, O at 1.5 Å, InO at 1.9 Å", "on_the_relaxed_bare_face": "each element's outermost atom lies at a depth of 0.0 Å for O, 0.3 Å for In and 1.1 Å for Sn", "note": "The lattice lengths are the unstrained crystal's, and the bare levels the strained film's.", "hse06_gap_eV": 2.78, "r2scan_rvv10_gap_without_spin_orbit_coupling_eV": 1.78, "spin_orbit_coupling_included": true, "bare_ionisation_energy_eV": 8.16, "bare_electron_affinity_eV": 5.38}, "fit": "2 cells of In₄Sn₃O₁₂(001) on 4 of ZrO₂(100), with [010] along [011], in 74.8 Å² and 284 atoms; the film is strained by +1.0% and −3.1% in the plane and +1.4% along its normal", "values": {"valence_offset_eV": -0.53, "conduction_offset_eV": -3.44, "work_of_separation_J_per_m2": 1.81, "shortest_distance_across_A": 2.03, "interface_dipole_eV": 0.53, "alignment": "staggered (type II), with the lower conduction edge in In₄Sn₃O₁₂ and the higher valence edge in ZrO₂"}, "standard_errors": {}, "definitions": {"valence_offset_eV": "The film's valence edge less the substrate's.", "conduction_offset_eV": "The film's conduction edge less the substrate's.", "work_of_separation_J_per_m2": "The energy to part the interface into two relaxed slabs, with the film still strained.", "shortest_distance_across_A": "The shortest distance between an atom of the substrate and one of the film.", "interface_dipole_eV": "How far joining raises the film's levels against the substrate's, from where a common vacuum level puts them."}, "search": ["the learned potential PET-MAD, with D3's dispersion, relaxed 48 placings of 3 pairs of endings, and has a work of separation of 1.85 J/m² for this one", "ZrO₂ ends, before relaxing and in one cell of its face, in ZrO₂, ZrO₂ at 1.8 Å", "In₄Sn₃O₁₂ ends, before relaxing and in one cell of its face, in InO₂, SnO at 0.7 Å, O at 1.5 Å, InO at 1.9 Å"], "other_endings": ["in the same DFT with In₄Sn₃O₁₂ ending in SnO₂, InO at 0.6 Å, O at 1.4 Å, InO at 1.9 Å, which ranks 0.07 J/m² behind: valence offset +0.18 eV, conduction offset −2.74 eV, dipole +1.20 eV and work of separation 1.61 J/m², with a bare ionisation energy of 8.13 eV for In₄Sn₃O₁₂ and Sn–O nearest across (its joined cell's furthest atom, of O, moved 0.89 Å)", "in the same DFT with In₄Sn₃O₁₂ ending in InO, O at 0.5 Å, SnO at 1.3 Å, InO₂ at 1.9 Å (the cut goes through a plane of InO₂, and leaves it partly filled, with InO), which ranks 0.40 J/m² behind: valence offset −0.96 eV, conduction offset −3.87 eV, dipole +0.41 eV and work of separation 1.39 J/m², with a bare ionisation energy of 8.48 eV for In₄Sn₃O₁₂ and In–O nearest across (its joined cell's furthest atom, of O, moved 1.03 Å)"], "bonding": "shortest distance across 2.03 Å (Sn–O, the film's atom first); contacts within 1.17 times their covalent radii and 0.7 Å of both atoms' shortest: Sn–O 2.7 per nm² at 2.03–2.09 Å, O–Zr 8.0 per nm² at 2.07–2.72 Å, In–O 4.0 per nm² at 2.16–2.31 Å", "structure": {"cell_A": [[3.596, 5.201, 0.0], [-10.788, 5.201, 0.0], [0.0, 0.0, 57.6]], "symbols": "Zr O O Zr O O Zr O O Zr O O Zr O O Zr O O Zr O O Zr O O Zr O O Zr O O Zr O O Zr O O Zr O O Zr O O Zr O O Zr O O Zr O O Zr O O Zr O O Zr O O Zr O O Zr O O Zr O O Zr O O Zr O O Zr O O Zr O O Zr O O Zr O O Zr O O Zr O O Zr O O Zr O O Zr O O Zr O O Zr O O Zr O O Zr O O Zr O O Zr O O Zr O O Zr O O Zr O O Zr O O O O In Sn O O In O O Sn O O In O In O Sn O O O O Sn O In O In O O Sn O O In O O Sn In O O O O In Sn O O In O O Sn O O In O In O Sn O O O O Sn O In O In O O Sn O O In O O Sn In O O O O In Sn O O In O O Sn O O In O In O Sn O O O O Sn O In O In O O Sn O O In O O Sn In O O O O In Sn O O In O O Sn O O In O In O Sn O O O O Sn O In O In O O Sn O O In O O Sn In O O", "substrate_atoms": 132, "positions_from_the_learned_potential_A": [[-7.19, 7.31, 7.45], [-5.39, 6.18, 7.11], [-5.39, 8.63, 7.16], [-5.39, 4.76, 8.71], [-7.19, 5.95, 8.97], [-7.19, 8.59, 9.0], [-7.19, 7.75, 10.94], [-5.39, 6.8, 10.93], [-5.4, 9.39, 10.78], [-5.39, 5.2, 12.62], [-7.19, 6.24, 12.62], [-7.19, 8.84, 12.62], [-7.19, 7.8, 14.42], [-5.39, 6.76, 14.42], [-5.39, 9.36, 14.42], [-5.39, 5.2, 16.22], [-7.19, 6.24, 16.22], [-7.19, 8.84, 16.22], [-7.19, 7.8, 18.01], [-5.39, 6.76, 18.01], [-5.39, 9.36, 18.01], [-5.39, 5.2, 19.81], [-7.19, 6.24, 19.81], [-7.19, 8.84, 19.81], [-7.26, 7.82, 21.59], [-5.47, 6.8, 21.61], [-5.47, 9.38, 21.59], [-5.43, 5.28, 23.46], [-7.31, 6.35, 23.54], [-7.24, 8.94, 23.36], [-7.05, 7.92, 25.08], [-5.3, 6.8, 25.0], [-5.22, 9.25, 25.19], [-3.6, 7.31, 7.45], [-1.8, 6.18, 7.11], [-5.39, 3.43, 7.16], [-1.8, 4.76, 8.71], [-3.59, 5.95, 8.97], [-3.6, 8.59, 9.0], [-3.59, 7.75, 10.94], [-1.8, 6.8, 10.93], [-5.4, 4.19, 10.78], [-1.8, 5.2, 12.62], [-3.6, 6.24, 12.62], [-7.19, 3.64, 12.62], [-3.6, 7.8, 14.42], [-1.8, 6.76, 14.42], [-5.39, 4.16, 14.42], [-1.8, 5.2, 16.22], [-3.6, 6.24, 16.22], [-7.19, 3.64, 16.22], [-3.6, 7.8, 18.01], [-1.8, 6.76, 18.01], [-5.39, 4.16, 18.01], [-1.8, 5.2, 19.81], [-3.6, 6.24, 19.81], [-7.19, 3.64, 19.81], [-3.6, 7.73, 21.52], [-1.81, 6.89, 21.36], [-5.21, 4.24, 21.63], [-1.72, 4.96, 23.58], [-3.54, 6.19, 23.26], [-7.16, 3.74, 23.2], [-3.41, 7.72, 24.84], [-1.64, 6.65, 24.84], [-5.39, 4.05, 25.03], [-0.0, 2.11, 7.45], [-8.99, 6.18, 7.11], [1.8, 3.43, 7.16], [-8.99, 4.76, 8.71], [0.0, 0.75, 8.97], [-0.0, 3.39, 9.0], [0.0, 2.55, 10.94], [-8.99, 6.8, 10.93], [1.8, 4.19, 10.78], [-8.99, 5.2, 12.62], [-0.0, 1.04, 12.62], [0.0, 3.64, 12.62], [-0.0, 2.6, 14.42], [-8.99, 6.76, 14.42], [1.8, 4.16, 14.42], [-8.99, 5.2, 16.22], [-0.0, 1.04, 16.22], [0.0, 3.64, 16.22], [-0.0, 2.6, 18.01], [-8.99, 6.76, 18.01], [1.8, 4.16, 18.01], [-8.99, 5.2, 19.81], [-0.0, 1.04, 19.81], [0.0, 3.64, 19.81], [-0.01, 2.69, 21.62], [-9.04, 6.74, 21.67], [1.77, 4.15, 21.61], [-8.96, 5.1, 23.43], [0.15, 0.96, 24.02], [-0.12, 3.49, 23.53], [0.0, 2.4, 25.52], [-8.54, 6.83, 26.09], [1.65, 3.97, 25.25], [-3.6, 2.11, 7.45], [-1.8, 0.98, 7.11], [-1.8, 3.43, 7.16], [1.8, 4.76, 8.71], [0.0, 5.95, 8.97], [-3.6, 3.39, 9.0], [-3.59, 2.55, 10.94], [-1.8, 1.6, 10.93], [-1.8, 4.19, 10.78], [1.8, 5.2, 12.62], [0.0, 6.24, 12.62], [-3.6, 3.64, 12.62], [-3.6, 2.6, 14.42], [-1.8, 1.56, 14.42], [-1.8, 4.16, 14.42], [1.8, 5.2, 16.22], [0.0, 6.24, 16.22], [-3.6, 3.64, 16.22], [-3.6, 2.6, 18.01], [-1.8, 1.56, 18.01], [-1.8, 4.16, 18.01], [1.8, 5.2, 19.81], [0.0, 6.24, 19.81], [-3.6, 3.64, 19.81], [-3.58, 2.58, 21.66], [-1.65, 1.54, 21.74], [-1.8, 4.17, 21.59], [1.73, 5.2, 23.5], [-0.05, 5.96, 22.91], [-3.36, 3.51, 23.53], [-3.79, 2.78, 25.43], [-2.22, 1.45, 25.08], [-1.69, 3.97, 25.58], [-2.14, 4.17, 50.49], [1.81, 4.1, 50.29], [-0.21, 4.28, 50.14], [-1.13, 0.57, 49.36], [0.59, 6.43, 49.69], [0.11, 2.13, 49.17], [-8.41, 7.61, 48.84], [-7.36, 9.58, 48.29], [-0.67, 4.66, 48.04], [-0.1, 6.6, 47.75], [-3.09, 3.31, 47.38], [-1.72, 1.01, 47.32], [-0.56, 2.84, 47.04], [1.57, 3.09, 46.78], [2.57, 4.75, 45.92], [-0.79, 6.68, 45.81], [-8.79, 6.65, 45.44], [-1.33, 3.82, 45.33], [-0.0, 1.44, 45.3], [1.3, 5.48, 44.3], [-8.16, 8.31, 44.26], [-0.7, 5.47, 44.17], [-3.27, 2.9, 43.71], [-1.28, 2.13, 43.67], [-0.26, 3.8, 42.87], [1.93, 4.11, 42.53], [-0.55, 0.75, 42.3], [-1.04, 6.23, 42.23], [-9.44, 5.57, 41.77], [-8.76, 7.48, 41.38], [-2.18, 2.48, 41.11], [-1.08, 4.41, 40.97], [1.1, 4.77, 40.61], [-10.28, 5.63, 39.87], [-1.44, 1.11, 39.78], [1.61, 2.95, 39.31], [-0.45, 2.9, 39.14], [-1.69, 5.23, 39.14], [2.22, 4.77, 38.21], [-2.61, 1.9, 38.22], [-1.07, 7.05, 38.04], [-1.62, 3.69, 37.58], [-8.96, 6.97, 37.49], [-0.57, 5.23, 36.74], [1.61, 5.59, 36.39], [-0.88, 2.31, 36.25], [-10.48, 5.12, 35.98], [0.99, 1.83, 35.59], [1.57, 3.77, 35.12], [-2.51, 4.04, 35.06], [-1.39, 5.89, 34.83], [0.79, 6.21, 34.49], [-1.78, 2.67, 33.68], [0.2, 1.9, 33.65], [1.24, 4.53, 33.19], [-7.49, 9.49, 33.09], [-0.76, 4.52, 33.06], [-2.98, 3.37, 31.97], [-1.74, 0.98, 32.05], [0.32, 0.75, 31.97], [1.29, 3.41, 31.5], [-2.0, 5.25, 31.38], [-0.91, 6.88, 30.55], [-2.38, 1.93, 30.3], [-1.43, 3.83, 29.75], [-0.05, 1.58, 30.07], [0.58, 3.47, 29.57], [1.36, 5.36, 29.11], [-8.35, 8.12, 29.2], [-7.24, 10.24, 28.72], [-3.5, 3.36, 27.45], [0.05, 3.58, 27.52], [-1.87, 4.52, 27.61], [1.18, 5.38, 26.84], [-0.74, 6.18, 27.31], [-0.5, 1.02, 27.03], [-7.53, 6.77, 50.49], [-3.59, 6.7, 50.29], [-5.61, 6.88, 50.14], [-6.53, 3.18, 49.36], [-4.81, 9.03, 49.69], [-5.29, 4.73, 49.17], [-3.01, 5.01, 48.84], [-1.97, 6.98, 48.29], [-6.07, 7.26, 48.04], [-5.49, 9.2, 47.75], [-8.48, 5.91, 47.38], [-7.11, 3.61, 47.32], [-5.95, 5.44, 47.04], [-3.82, 5.69, 46.78], [-2.83, 7.35, 45.92], [-6.19, 9.28, 45.81], [-3.39, 4.05, 45.44], [-6.73, 6.42, 45.33], [-5.4, 4.04, 45.3], [-4.1, 8.08, 44.3], [-2.77, 5.71, 44.26], [-6.09, 8.07, 44.17], [-8.66, 5.5, 43.71], [-6.67, 4.73, 43.67], [-5.65, 6.4, 42.87], [-3.46, 6.71, 42.53], [-5.94, 3.35, 42.3], [-6.43, 8.83, 42.23], [-4.04, 2.97, 41.77], [-3.37, 4.88, 41.38], [-7.57, 5.08, 41.11], [-6.47, 7.01, 40.97], [-4.29, 7.37, 40.61], [-4.89, 3.03, 39.87], [-6.83, 3.71, 39.78], [-3.79, 5.55, 39.31], [-5.85, 5.5, 39.14], [-7.08, 7.83, 39.14], [-3.17, 7.37, 38.21], [-8.0, 4.5, 38.22], [-6.46, 9.65, 38.04], [-7.01, 6.29, 37.58], [-3.57, 4.37, 37.49], [-5.96, 7.83, 36.74], [-3.78, 8.19, 36.39], [-6.27, 4.91, 36.25], [-5.09, 2.52, 35.98], [-4.41, 4.43, 35.59], [-3.83, 6.37, 35.12], [-7.9, 6.65, 35.06], [-6.79, 8.49, 34.83], [-4.6, 8.81, 34.49], [-7.18, 5.27, 33.68], [-5.19, 4.5, 33.65], [-4.16, 7.14, 33.19], [-2.09, 6.89, 33.09], [-6.15, 7.12, 33.06], [-8.47, 5.98, 32.07], [-7.07, 3.59, 32.05], [-5.0, 3.35, 31.93], [-4.02, 5.93, 31.49], [-7.46, 7.83, 31.42], [-6.47, 9.54, 30.64], [-7.89, 4.57, 30.42], [-6.72, 6.34, 30.11], [-5.26, 4.07, 29.95], [-4.78, 6.03, 29.55], [-4.19, 7.98, 29.38], [-2.88, 5.76, 28.88], [-1.8, 7.64, 28.56], [-8.65, 5.16, 28.44], [-5.67, 6.3, 27.71], [-7.61, 6.79, 27.92], [-4.87, 8.47, 27.41], [-6.92, 8.63, 27.15], [-3.03, 7.89, 26.85]], "relaxed_positions_A": [[-7.19, 7.31, 7.45], [-5.39, 6.18, 7.11], [-5.39, 8.63, 7.16], [-5.39, 4.76, 8.71], [-7.19, 5.95, 8.97], [-7.19, 8.59, 9.0], [-7.19, 7.75, 10.94], [-5.39, 6.8, 10.93], [-5.4, 9.39, 10.78], [-5.39, 5.2, 12.62], [-7.19, 6.24, 12.62], [-7.19, 8.84, 12.62], [-7.19, 7.8, 14.42], [-5.39, 6.76, 14.42], [-5.39, 9.36, 14.42], [-5.39, 5.2, 16.22], [-7.19, 6.24, 16.22], [-7.19, 8.84, 16.22], [-7.19, 7.8, 18.01], [-5.39, 6.76, 18.01], [-5.39, 9.36, 18.01], [-5.39, 5.2, 19.81], [-7.19, 6.24, 19.81], [-7.19, 8.84, 19.81], [-7.26, 7.81, 21.57], [-5.47, 6.78, 21.64], [-5.46, 9.35, 21.59], [-5.44, 5.26, 23.46], [-7.31, 6.34, 23.57], [-7.22, 8.94, 23.36], [-7.04, 7.91, 25.07], [-5.3, 6.79, 25.02], [-5.22, 9.25, 25.22], [-3.6, 7.31, 7.45], [-1.8, 6.18, 7.11], [-5.39, 3.43, 7.16], [-1.8, 4.76, 8.71], [-3.59, 5.95, 8.97], [-3.6, 8.59, 9.0], [-3.59, 7.75, 10.94], [-1.8, 6.8, 10.93], [-5.4, 4.19, 10.78], [-1.8, 5.2, 12.62], [-3.6, 6.24, 12.62], [-7.19, 3.64, 12.62], [-3.6, 7.8, 14.42], [-1.8, 6.76, 14.42], [-5.39, 4.16, 14.42], [-1.8, 5.2, 16.22], [-3.6, 6.24, 16.22], [-7.19, 3.64, 16.22], [-3.6, 7.8, 18.01], [-1.8, 6.76, 18.01], [-5.39, 4.16, 18.01], [-1.8, 5.2, 19.81], [-3.6, 6.24, 19.81], [-7.19, 3.64, 19.81], [-3.6, 7.72, 21.51], [-1.81, 6.86, 21.41], [-5.21, 4.22, 21.64], [-1.72, 4.96, 23.56], [-3.54, 6.18, 23.28], [-7.17, 3.73, 23.22], [-3.4, 7.7, 24.83], [-1.62, 6.65, 24.83], [-5.4, 4.05, 25.06], [-0.0, 2.11, 7.45], [-8.99, 6.18, 7.11], [1.8, 3.43, 7.16], [-8.99, 4.76, 8.71], [0.0, 0.75, 8.97], [-0.0, 3.39, 9.0], [0.0, 2.55, 10.94], [-8.99, 6.8, 10.93], [1.8, 4.19, 10.78], [-8.99, 5.2, 12.62], [0.0, 1.04, 12.62], [0.0, 3.64, 12.62], [0.0, 2.6, 14.42], [-8.99, 6.76, 14.42], [1.8, 4.16, 14.42], [-8.99, 5.2, 16.22], [0.0, 1.04, 16.22], [0.0, 3.64, 16.22], [0.0, 2.6, 18.01], [-8.99, 6.76, 18.01], [1.8, 4.16, 18.01], [-8.99, 5.2, 19.81], [0.0, 1.04, 19.81], [0.0, 3.64, 19.81], [-0.0, 2.69, 21.61], [-9.05, 6.72, 21.7], [1.77, 4.12, 21.63], [-8.95, 5.09, 23.42], [0.16, 0.95, 24.03], [-0.19, 3.44, 23.55], [-0.01, 2.41, 25.49], [-8.55, 6.84, 26.09], [1.63, 3.97, 25.23], [-3.6, 2.11, 7.45], [-1.8, 0.98, 7.11], [-1.8, 3.43, 7.16], [1.8, 4.76, 8.71], [0.0, 5.95, 8.97], [-3.6, 3.39, 9.0], [-3.59, 2.55, 10.94], [-1.8, 1.6, 10.93], [-1.8, 4.19, 10.78], [1.8, 5.2, 12.62], [0.0, 6.24, 12.62], [-3.6, 3.64, 12.62], [-3.6, 2.6, 14.42], [-1.8, 1.56, 14.42], [-1.8, 4.16, 14.42], [1.8, 5.2, 16.22], [0.0, 6.24, 16.22], [-3.6, 3.64, 16.22], [-3.6, 2.6, 18.01], [-1.8, 1.56, 18.01], [-1.8, 4.16, 18.01], [1.8, 5.2, 19.81], [0.0, 6.24, 19.81], [-3.6, 3.64, 19.81], [-3.58, 2.57, 21.65], [-1.64, 1.52, 21.74], [-1.79, 4.15, 21.59], [1.77, 5.22, 23.48], [-0.02, 5.94, 22.92], [-3.37, 3.51, 23.52], [-3.79, 2.79, 25.42], [-2.2, 1.47, 25.09], [-1.73, 3.99, 25.6], [-2.15, 4.17, 50.48], [1.8, 4.11, 50.28], [-0.22, 4.29, 50.13], [-1.14, 0.58, 49.35], [0.58, 6.44, 49.68], [0.1, 2.14, 49.16], [-8.41, 7.62, 48.83], [-7.37, 9.59, 48.29], [-0.68, 4.67, 48.03], [-0.1, 6.61, 47.74], [-3.1, 3.32, 47.37], [-1.73, 1.02, 47.31], [-0.57, 2.85, 47.03], [1.57, 3.1, 46.77], [2.56, 4.76, 45.91], [-0.8, 6.69, 45.81], [-8.8, 6.66, 45.43], [-1.34, 3.83, 45.33], [-0.01, 1.45, 45.29], [1.29, 5.49, 44.29], [-8.17, 8.32, 44.25], [-0.71, 5.48, 44.16], [-3.27, 2.91, 43.71], [-1.28, 2.14, 43.67], [-0.26, 3.8, 42.86], [1.92, 4.12, 42.52], [-0.55, 0.76, 42.29], [-1.04, 6.24, 42.22], [-9.45, 5.57, 41.76], [-8.77, 7.49, 41.37], [-2.19, 2.49, 41.1], [-1.08, 4.42, 40.96], [1.1, 4.78, 40.61], [-10.29, 5.64, 39.87], [-1.45, 1.12, 39.77], [1.6, 2.96, 39.31], [-0.46, 2.91, 39.14], [-1.7, 5.24, 39.14], [2.21, 4.78, 38.2], [-2.62, 1.91, 38.21], [-1.08, 7.06, 38.04], [-1.63, 3.69, 37.57], [-8.97, 6.98, 37.48], [-0.58, 5.24, 36.73], [1.61, 5.6, 36.38], [-0.88, 2.32, 36.24], [-10.49, 5.13, 35.97], [0.98, 1.84, 35.58], [1.56, 3.78, 35.12], [-2.52, 4.05, 35.05], [-1.4, 5.9, 34.82], [0.79, 6.21, 34.48], [-1.79, 2.68, 33.67], [0.2, 1.9, 33.64], [1.23, 4.54, 33.18], [-7.49, 9.5, 33.08], [-0.77, 4.53, 33.05], [-3.0, 3.38, 31.99], [-1.75, 0.99, 32.05], [0.32, 0.75, 31.96], [1.27, 3.41, 31.51], [-2.02, 5.24, 31.35], [-0.91, 6.88, 30.56], [-2.39, 1.92, 30.28], [-1.43, 3.82, 29.76], [-0.05, 1.58, 30.07], [0.58, 3.47, 29.56], [1.36, 5.35, 29.14], [-8.35, 8.08, 29.23], [-7.24, 10.24, 28.7], [-3.5, 3.33, 27.48], [0.05, 3.57, 27.54], [-1.88, 4.51, 27.62], [1.17, 5.36, 26.81], [-0.74, 6.16, 27.34], [-0.53, 1.02, 27.04], [-7.54, 6.77, 50.48], [-3.59, 6.71, 50.28], [-5.62, 6.89, 50.13], [-6.53, 3.18, 49.35], [-4.81, 9.04, 49.68], [-5.29, 4.74, 49.16], [-3.02, 5.02, 48.83], [-1.97, 6.99, 48.29], [-6.08, 7.27, 48.03], [-5.5, 9.21, 47.74], [-8.49, 5.92, 47.37], [-7.12, 3.62, 47.31], [-5.96, 5.45, 47.03], [-3.83, 5.7, 46.77], [-2.83, 7.36, 45.91], [-6.2, 9.29, 45.81], [-3.4, 4.06, 45.43], [-6.73, 6.43, 45.33], [-5.4, 4.05, 45.29], [-4.1, 8.09, 44.29], [-2.77, 5.71, 44.25], [-6.1, 8.08, 44.16], [-8.67, 5.51, 43.71], [-6.68, 4.74, 43.67], [-5.66, 6.4, 42.86], [-3.47, 6.72, 42.52], [-5.95, 3.36, 42.29], [-6.44, 8.84, 42.22], [-4.05, 2.97, 41.76], [-3.37, 4.89, 41.37], [-7.58, 5.09, 41.1], [-6.48, 7.02, 40.96], [-4.3, 7.38, 40.61], [-4.9, 3.04, 39.87], [-6.84, 3.72, 39.77], [-3.8, 5.56, 39.31], [-5.85, 5.51, 39.14], [-7.09, 7.84, 39.14], [-3.18, 7.38, 38.2], [-8.01, 4.51, 38.21], [-6.47, 9.66, 38.04], [-7.02, 6.29, 37.57], [-3.57, 4.37, 37.48], [-5.97, 7.84, 36.73], [-3.79, 8.2, 36.38], [-6.28, 4.92, 36.24], [-5.1, 2.53, 35.97], [-4.41, 4.44, 35.58], [-3.83, 6.38, 35.12], [-7.91, 6.65, 35.05], [-6.8, 8.5, 34.82], [-4.61, 8.81, 34.48], [-7.19, 5.28, 33.67], [-5.2, 4.51, 33.64], [-4.16, 7.14, 33.18], [-2.1, 6.9, 33.08], [-6.16, 7.13, 33.05], [-8.48, 5.99, 32.08], [-7.08, 3.6, 32.05], [-5.01, 3.35, 31.91], [-4.03, 5.93, 31.5], [-7.47, 7.83, 31.4], [-6.48, 9.54, 30.64], [-7.9, 4.57, 30.41], [-6.7, 6.32, 30.16], [-5.25, 4.06, 29.95], [-4.78, 6.04, 29.54], [-4.2, 7.98, 29.36], [-2.88, 5.75, 28.91], [-1.79, 7.64, 28.55], [-8.65, 5.17, 28.44], [-5.7, 6.27, 27.72], [-7.63, 6.79, 27.9], [-4.88, 8.49, 27.37], [-6.93, 8.63, 27.17], [-3.04, 7.83, 26.86]], "largest_force_eV_per_A": 0.046}, "notes_on_the_results": {"warnings": ["The crystals have begun to react or mix, and the values include that. These atoms have lost at least half of their shortest bonds to their own crystal, and are bonded to the other: 1 O of In₄Sn₃O₁₂ (from In to Zr)."]}, "run_times": ["structure search with the learned potential PET-MAD and D3 (284 atoms): 1,648 s on 16 vCPUs (AMD EPYC).", "r²SCAN+rVV10 potentials and edges of a bulk crystal in our DFT code, 2 runs (6 to 38 atoms): 4 to 14 s each on 16 vCPUs (AMD EPYC).", "HSE06 band edges of a bulk crystal in our DFT code (6 atoms): 6 s on 16 vCPUs (AMD EPYC).", "HSE06 band edges of a bulk crystal in our DFT code (38 atoms): 17 s on 60 vCPUs (AMD EPYC).", "r²SCAN+rVV10 relaxation of a slab in our DFT code, 7 runs (132 to 284 atoms): 209 to 2,730 s each on 16 vCPUs (AMD EPYC, Intel Xeon).", "r²SCAN+rVV10 single point of a slab in our DFT code, 7 runs (132 to 284 atoms): 81 to 813 s each on 16 vCPUs (Intel Xeon)."]}